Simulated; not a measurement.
{"reaction": "Ru(C2H5)F4 + Zn(C2H5)2 → Ru(C2H5)2F3 + Zn(C2H5)F", "what": "Exchange of ligands in the gas: F on Ru changes places with C2H5 on the Zn of Zn(C2H5)2.", "about": "One reaction of two uncharged molecules in the gas. The first is a precursor for atomic layer or chemical vapour deposition, a fragment of one or the product of its earlier exchanges, and the other a co-reactant, etchant, by-product or radical that it may meet. Such reactions run where doses overlap, and are only analogues of those on a surface. The reaction was listed by rule, so the same pair may react faster in another way, and its molecules may never have been made. Each is taken as a monomer, though some, such as BH3 and many of Al's, dimerise. Formulas show which atoms are joined, and no multiple bonds.", "method": {"program": "PySCF 2.15.1, in Gaussian basis sets with density fitting. Elements beyond Kr have scalar-relativistic core potentials, and lighter ones no relativity.", "search": "The learned potential OrbMol-v2 searched each molecule's shapes, conformers and spins. It sought the path from random guesses with the bonds half made, and by drawing the free molecules together, and followed each saddle down on both sides. Isomers of one complex are taken to interconvert freely.", "structures": "The lowest few forms of each molecule and the lowest path's saddles were relaxed in ωB97X-D3(BJ), in def2-TZVP with def2-SVP on C and H. So were that path's intermediates, and the reactants' complex and the deepest one where the potential binds them by over 34 kJ/mol, in one whole spin. That functional also gave the harmonic vibrations (by finite differences), the dipoles, the Mayer bond orders and the Hirshfeld charges, whose free atoms are spherical, spin-restricted Hartree–Fock ones. A structure that is marked as repeated is ωB97X-V's instead, as are its vibrations.", "energies": "Single points on those structures in def2-TZVPD, with no counterpoise correction. ωB97M-V is the main method, and each molecule has the spin that is lowest in it. Open shells are unrestricted, and so is a singlet saddle, pair's complex or molecule with a partly filled d shell, where ωB97X-D3(BJ) finds that lower. Those states were tested for stability only in that functional, from which the others start. The d⁰ molecules of Cr, Ru and Os were tested too, unless a doubt says otherwise, but are taken as open shells only where all four functionals prefer that by 8 kJ/mol or more, since exact exchange favours it. Other singlet molecules are restricted and untested. r²SCAN has no exact exchange, and usually puts barriers too low. Spin–orbit coupling is left out, but for the levels of free O, OH and halogen atoms, which are from separate first-order PBE0 runs in our DFT code.", "thermal_terms": "Ideal gases at 1 bar, of rigid rotors with unscaled harmonic vibrations, each in one conformer. The entropy of modes under about 100 cm⁻¹ is damped by Grimme's formula. All the methods share these terms.", "rates": "Transition-state theory from the free reactants over each saddle, with Eckart's tunnelling. That is in series with their meeting, as hard spheres 5 Å across, and with the products' parting, by detailed balance with such a meeting (or for a single product, with its falling apart at kT/h). They're forward rates, in the limit of high pressure, with any complex in a steady state. An error of 10 kJ/mol changes one eightfold at 300 °C. The shared entropies' error can be tenfold too, and isn't in the spread."}, "known_errors": ["Against measurements on small molecules, ωB97M-V missed three of our five marks. Its reaction enthalpies are off by 7 kJ/mol on average (8%) in 27 cases with no transition metal, which passed, and by 20 (24%) in 14 with one, which missed. Its 16 rates of abstraction are off threefold on average, which passed. Its 12 other rates are off twentyfold, and their changes between like cases by 106%, which missed. The worst are its only two of transition metals: Ti(NMe2)4 with NH3 is ten million times too slow, for no known reason, and Fe(CO)4 with H2, which changes spin, 20,000 times too fast. Its 20 activation energies are off by 7 kJ/mol (42%), which missed. In that order CCSD(T), which lacks that Ti case, is off by 6%, 16%, elevenfold, eightfold and 21%. Four more cases have no calculated rate. Nearly all the rates are of silanes and germanes, and none is of Mo, W, Ru, Rh or Ir, nor of an exchange between centres, a silylation, an addition to an oxo or a transfer of O.", "In 47 random cases with a rate, most of them small, a separate search from other random starts gave one over ten times higher in 1 (2%), by 300,000 times, and over ten times lower in 2.", "DFT refines only the potential's lowest saddle for a stage, unless that fails. "], "molecules": {"Ru(C2H5)F4": {"spin": "quartet", "reacting_bonds": ["Ru–F 1.84 Å, order 0.86"], "charges_e": ["Ru +0.87"], "dipole_D": 3.4, "symmetry_number": 1}, "Zn(C2H5)2": {"spin": "singlet", "reacting_bonds": ["Zn–C 1.96 Å, order 0.97"], "charges_e": ["Zn +0.48"], "dipole_D": 0.13, "symmetry_number": 2}, "Ru(C2H5)2F3": {"spin": "quartet", "other_spins_over_it_kJ_mol": {"doublet": {"ωB97M-V": 12.8, "PW6B95-D3(BJ)": 9.7, "PBE0-D3(BJ)": 21.7, "r²SCAN-D4": 33.0}}, "reacting_bonds": ["Ru–C 2.04 Å, order 1.01"], "charges_e": ["Ru +0.78"], "dipole_D": 4.74, "symmetry_number": 1}, "Zn(C2H5)F": {"spin": "singlet", "reacting_bonds": ["Zn–F 1.76 Å, order 0.79"], "charges_e": ["Zn +0.56"], "dipole_D": 2.9, "symmetry_number": 1}}, "reaction_enthalpy_at_298_K_kJ_mol": {"ωB97M-V": -67.0, "PW6B95-D3(BJ)": -67.7, "PBE0-D3(BJ)": -66.5, "r²SCAN-D4": -58.5, "range": "9.2 kJ/mol, 14% of their mean size", "signs": "agree"}, "of_which_zero_point_kJ_mol": 1.0, "reaction_entropy_at_298_K_J_mol_K": -8.3, "ωB97M-V_reaction_free_energy_at_1_bar_kJ_mol": {"100 °C": -63.8, "200 °C": -62.8, "300 °C": -61.8, "400 °C": -60.8}, "paths": [{"whole_spin": "quartet", "tries": 100, "path": "The lowest found. A lower one may exist.", "stages": [{"repeated": "So it was repeated in ωB97X-V, which gave any structure and vibrations here.", "saddle_between": "the reactants' complex and the products' complex, by descents in DFT", "imaginary_mode_cm-1": "71i", "enthalpy_over_the_free_reactants_at_298_K_kJ_mol": {"ωB97M-V": -34.3, "PW6B95-D3(BJ)": -34.9, "PBE0-D3(BJ)": -29.2, "r²SCAN-D4": -38.1, "range": "8.9 kJ/mol, 26% of their mean size", "signs": "agree"}, "of_which_zero_point_kJ_mol": 0.8, "entropy_at_298_K_J_mol_K": -195.6, "parting": ["Ru–F 1.85 Å, order 0.81", "Zn–C 1.97 Å, order 0.94"], "forming": ["Ru–C 3.50 Å, order 0.00", "Zn–F 2.71 Å, order 0.04"], "charge_on_the_first_reactants_atoms_e": 0.09, "spin_on_them": 3.0, "structure_Å": "Ru 0.00 0.00 0.00; C 0.74 -1.56 -1.12; H 1.04 -1.04 -2.04; H 1.62 -1.83 -0.51; C -0.27 -2.67 -1.29; H -1.13 -2.35 -1.89; H -0.62 -3.06 -0.33; H 0.24 -3.49 -1.83; F -1.76 -0.33 -0.42; F 0.09 1.24 -1.34; F -0.15 -1.10 1.49; F 1.71 0.46 0.54; Zn 1.23 0.44 3.24; C 2.49 -0.98 3.75; H 2.05 -1.54 4.60; H 3.40 -0.50 4.15; C 2.87 -1.96 2.63; H 1.98 -2.49 2.24; H 3.33 -1.44 1.77; H 3.59 -2.72 2.97; C 0.06 1.99 2.88; H 0.45 2.53 2.00; H 0.21 2.69 3.72; C -1.45 1.75 2.72; H -1.71 1.13 1.84; H -2.01 2.70 2.59; H -1.89 1.23 3.59"}]}], "rates": {"°C": [100, 200, 300, 400], "log10_rate_constant_cm3_per_molecule_and_s": {"ωB97M-V": [-12.0, -12.9, -13.6, -14.0], "PW6B95-D3(BJ)": [-11.9, -12.9, -13.5, -13.9], "PBE0-D3(BJ)": [-12.7, -13.5, -14.0, -14.4], "r²SCAN-D4": [-11.5, -12.5, -13.2, -13.7], "range": [1.2, 1.0, 0.8, 0.7]}, "ωB97M-V_log10_chance_per_collision": [-2.4, -3.4, -4.0, -4.5], "ωB97M-V_limited_at_300_°C_by": "a saddle", "ωB97M-V_tunnelling_factor_at_the_highest_saddle": [1.0, 1.0, 1.0, 1.0]}, "doubts": ["Some of these results are doubtful; see the notes after them."], "notes_on_the_results": {"doubts": ["Its highest saddle lies below the free reactants in electronic energy, where transition-state theory overstates the rate."]}, "run_times": ["search over shapes, conformers and spins, with the learned potential OrbMol-v2, 4 runs (9 to 18 atoms): 17 to 84 s each on 4 vCPUs (AMD EPYC, Intel Xeon).", "ωB97X-D3(BJ) relaxations and vibrations, and single points in four functionals, in PySCF, 2 runs (12 to 15 atoms): 303 to 3,263 s each on 8 vCPUs (AMD EPYC, Intel Xeon).", "ωB97X-D3(BJ) relaxations and vibrations, and single points in four functionals, in PySCF (18 atoms): 3,871 s on 16 vCPUs (AMD EPYC).", "ωB97X-D3(BJ) relaxations and vibrations, and single points in four functionals, in PySCF (9 atoms): 162 s on 4 vCPUs (AMD EPYC).", "search for a reaction's path, with the learned potential OrbMol-v2 (27 atoms): 1,194 s on 16 vCPUs (AMD EPYC).", "ωB97X-D3(BJ) single points along a path, and a saddle search from its top, in PySCF (27 atoms): 34,993 s on 16 vCPUs (AMD EPYC).", "ωB97X-V single points along a path, and a saddle search from its top, in PySCF (27 atoms): 46,924 s on 32 vCPUs (AMD EPYC).", "ωB97X-D3(BJ) relaxation of a complex, its vibrations, and single points in four functionals, in PySCF, 2 runs (27 atoms): 6,280 to 8,143 s each on 16 vCPUs (AMD EPYC, Intel Xeon).", "ωB97X-V relaxation of a complex, its vibrations, and single points in four functionals, in PySCF (27 atoms): 8,748 s on 32 vCPUs (AMD EPYC)."]}